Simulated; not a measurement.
{"reaction": "WH2Cp2 + GeH2 → WH(GeH3)Cp2", "what": "Insertion in the gas: GeH2 inserts into the W–H bond.", "abbreviations": {"Cp": "cyclopentadienyl, C5H5"}, "about": "One reaction of two uncharged molecules in the gas. The first is a precursor for atomic layer or chemical vapour deposition, a fragment of one or the product of its earlier exchanges, and the other a co-reactant, etchant, by-product or radical that it may meet. Such reactions run where doses overlap, and are only analogues of those on a surface. The reaction was listed by rule, so the same pair may react faster in another way, and its molecules may never have been made. Each is taken as a monomer, though some, such as BH3 and many of Al's, dimerise. Formulas show which atoms are joined, and no multiple bonds.", "method": {"program": "PySCF 2.15.1, in Gaussian basis sets with density fitting. Elements beyond Kr have scalar-relativistic core potentials, and lighter ones no relativity.", "search": "The learned potential OrbMol-v2 searched each molecule's shapes, conformers and spins. It sought the path from random guesses with the bonds half made, and by drawing the free molecules together, and followed each saddle down on both sides. Isomers of one complex are taken to interconvert freely.", "structures": "The lowest few forms of each molecule and the lowest path's saddles were relaxed in ωB97X-D3(BJ), in def2-TZVP with def2-SVP on C and H. So were that path's intermediates, and the reactants' complex and the deepest one where the potential binds them by over 34 kJ/mol, in one whole spin. That functional also gave the harmonic vibrations (by finite differences), the dipoles, the Mayer bond orders and the Hirshfeld charges, whose free atoms are spherical, spin-restricted Hartree–Fock ones.", "energies": "Single points on those structures in def2-TZVPD, with no counterpoise correction. ωB97M-V is the main method, and each molecule has the spin that is lowest in it. Open shells are unrestricted, and so is a singlet saddle, pair's complex or molecule with a partly filled d shell, where ωB97X-D3(BJ) finds that lower. Those states were tested for stability only in that functional, from which the others start. The d⁰ molecules of Cr, Ru and Os were tested too, unless a doubt says otherwise, but are taken as open shells only where all four functionals prefer that by 8 kJ/mol or more, since exact exchange favours it. Other singlet molecules are restricted and untested. r²SCAN has no exact exchange, and usually puts barriers too low. Spin–orbit coupling is left out, but for the levels of free O, OH and halogen atoms, which are from separate first-order PBE0 runs in our DFT code.", "thermal_terms": "Ideal gases at 1 bar, of rigid rotors with unscaled harmonic vibrations, each in one conformer. The entropy of modes under about 100 cm⁻¹ is damped by Grimme's formula. All the methods share these terms.", "rates": "Transition-state theory from the free reactants over each saddle, with Eckart's tunnelling. That is in series with their meeting, as hard spheres 5 Å across, and with the products' parting, by detailed balance with such a meeting (or for a single product, with its falling apart at kT/h). They're forward rates, in the limit of high pressure, with any complex in a steady state. An error of 10 kJ/mol changes one eightfold at 300 °C. The shared entropies' error can be tenfold too, and isn't in the spread."}, "known_errors": ["Against measurements on small molecules, ωB97M-V missed three of our five marks. Its reaction enthalpies are off by 7 kJ/mol on average (8%) in 27 cases with no transition metal, which passed, and by 20 (24%) in 14 with one, which missed. Its 16 rates of abstraction are off threefold on average, which passed. Its 12 other rates are off twentyfold, and their changes between like cases by 106%, which missed. The worst are its only two of transition metals: Ti(NMe2)4 with NH3 is ten million times too slow, for no known reason, and Fe(CO)4 with H2, which changes spin, 20,000 times too fast. Its 20 activation energies are off by 7 kJ/mol (42%), which missed. In that order CCSD(T), which lacks that Ti case, is off by 6%, 16%, elevenfold, eightfold and 21%. Four more cases have no calculated rate. Nearly all the rates are of silanes and germanes, and none is of Mo, W, Ru, Rh or Ir, nor of an exchange between centres, a silylation, an addition to an oxo or a transfer of O.", "In 47 random cases with a rate, most of them small, a separate search from other random starts gave one over ten times higher in 1 (2%), by 300,000 times, and over ten times lower in 2.", "DFT refines only the potential's lowest saddle for a stage, unless that fails. "], "molecules": {"WH2Cp2": {"spin": "singlet", "reacting_bonds": ["W–H 1.70 Å, order 0.90"], "charges_e": ["W +0.17"], "dipole_D": 1.55, "symmetry_number": 2}, "GeH2": {"spin": "singlet", "dipole_D": 0.05, "symmetry_number": 2}, "WH(GeH3)Cp2": {"spin": "singlet", "reacting_bonds": ["W–Ge 2.58 Å, order 0.94", "Ge–H 1.56 Å, order 0.93"], "charges_e": ["W +0.16", "Ge +0.08"], "dipole_D": 3.96, "symmetry_number": 1}}, "the_parted_bond_in_the_product": "W–H 3.54 Å, order 0.00", "reaction_enthalpy_at_298_K_kJ_mol": {"ωB97M-V": -197.4, "PW6B95-D3(BJ)": -203.3, "PBE0-D3(BJ)": -214.8, "r²SCAN-D4": -212.5, "range": "17.4 kJ/mol, 8% of their mean size", "signs": "agree"}, "of_which_zero_point_kJ_mol": 13.8, "reaction_entropy_at_298_K_J_mol_K": -158.7, "ωB97M-V_reaction_free_energy_at_1_bar_kJ_mol": {"100 °C": -137.7, "200 °C": -121.2, "300 °C": -104.9, "400 °C": -88.6}, "paths": [{"whole_spin": "singlet", "tries": 208, "path": "The lowest found. A lower one may exist.", "stages": [{"saddle_between": "the reactants' complex and the product, by descents in DFT", "imaginary_mode_cm-1": "746i", "enthalpy_over_the_free_reactants_at_298_K_kJ_mol": {"ωB97M-V": -28.3, "PW6B95-D3(BJ)": -47.8, "PBE0-D3(BJ)": -57.3, "r²SCAN-D4": -64.0, "range": "35.7 kJ/mol, 72% of their mean size", "signs": "agree"}, "of_which_zero_point_kJ_mol": 9.0, "entropy_at_298_K_J_mol_K": -164.4, "parting": ["W–H 2.16 Å, order 0.29"], "forming": ["W–Ge 2.76 Å, order 0.77", "Ge–H 1.65 Å, order 0.66"], "charge_on_the_first_reactants_atoms_e": 0.31, "structure_Å": "W 0.00 0.00 0.00; C 0.56 1.48 -1.72; H 0.54 2.56 -1.61; C -0.51 0.68 -2.17; H -1.50 1.04 -2.44; C -0.12 -0.70 -2.16; H -0.71 -1.54 -2.51; C 1.24 -0.73 -1.69; H 1.87 -1.61 -1.64; C 1.66 0.62 -1.39; H 2.64 0.94 -1.07; C -0.76 -0.70 2.09; H -1.78 -0.52 2.42; C -0.32 -1.82 1.32; H -0.92 -2.68 1.05; C 1.08 -1.62 1.06; H 1.74 -2.33 0.57; C 1.48 -0.37 1.65; H 2.49 0.05 1.68; C 0.33 0.18 2.31; H 0.29 1.12 2.85; H 0.01 1.60 0.52; H -2.05 -0.59 -0.31; Ge -2.61 0.89 0.14; H -3.43 0.92 -1.19; H -3.57 0.17 1.14"}], "lowest_complexes_found": [{"what": "the reactants' complex", "enthalpy_over_the_free_reactants_at_298_K_kJ_mol": {"ωB97M-V": -89.7, "PW6B95-D3(BJ)": -98.6, "PBE0-D3(BJ)": -103.6, "r²SCAN-D4": -102.3, "range": "13.9 kJ/mol, 14% of their mean size", "signs": "agree"}, "entropy_at_298_K_J_mol_K": -152.4, "parting": ["W–H 1.75 Å, order 0.63"], "forming": ["W–Ge 3.06 Å, order 0.49", "Ge–H 1.90 Å, order 0.27"], "charge_on_the_first_reactants_atoms_e": 0.33}]}], "rates": {"°C": [100, 200, 300, 400], "log10_rate_constant_cm3_per_molecule_and_s": {"ωB97M-V": [-11.1, -11.7, -12.1, -12.4], "PW6B95-D3(BJ)": [-9.6, -9.8, -10.4, -10.9], "PBE0-D3(BJ)": [-9.5, -9.5, -9.8, -10.2], "r²SCAN-D4": [-9.5, -9.5, -9.6, -9.8], "range": [1.6, 2.2, 2.5, 2.6]}, "ωB97M-V_log10_chance_per_collision": [-1.5, -2.2, -2.7, -3.0], "ωB97M-V_limited_at_300_°C_by": "a saddle", "ωB97M-V_tunnelling_factor_at_the_highest_saddle": [1.0, 1.0, 1.0, 1.0]}, "doubts": ["A single product has to lose its energy in collisions, so at a reactor's low pressure the rate can be far lower, or the product may fall apart in another way.", "Some of these results are doubtful; see the notes after them."], "notes_on_the_results": {"doubts": ["Its highest saddle lies below the free reactants in electronic energy, where transition-state theory overstates the rate. No barrier was sought on the way into the complex before it."]}, "run_times": ["search over shapes, conformers and spins, with the learned potential OrbMol-v2, 2 runs (3 to 23 atoms): 9 to 240 s each on 4 vCPUs (AMD EPYC, Intel Xeon).", "ωB97X-D3(BJ) relaxations and vibrations, and single points in four functionals, in PySCF (23 atoms): 2,770 s on 8 vCPUs (Intel Xeon).", "ωB97X-D3(BJ) relaxations and vibrations, and single points in four functionals, in PySCF (3 atoms): 19 s on 4 vCPUs (AMD EPYC).", "search over shapes, conformers and spins, with the learned potential OrbMol-v2 (26 atoms): 266 s on 16 vCPUs (AMD EPYC).", "ωB97X-D3(BJ) relaxations and vibrations, and single points in four functionals, in PySCF (26 atoms): 3,859 s on 16 vCPUs (AMD EPYC).", "search for a reaction's path, with the learned potential OrbMol-v2, 2 runs (26 atoms): 1,461 to 1,651 s each on 16 vCPUs (AMD EPYC).", "ωB97X-D3(BJ) saddle search and vibrations, and single points in four functionals, in PySCF (26 atoms): 8,014 s on 16 vCPUs (AMD EPYC).", "ωB97X-D3(BJ) relaxation of a complex, its vibrations, and single points in four functionals, in PySCF (26 atoms): 2,703 s on 16 vCPUs (AMD EPYC)."]}